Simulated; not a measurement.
{"formula": "Zr2CuAl3", "space_group": "Cm", "property": "Bader charges", "method": {"name": "r²SCAN, with Bader's analysis of the density", "program": "our DFT code", "known_error": "In our tests on over 100 crystals, our DFT code's and VASP's mean charges of an element differed by 0.01 e in the median, and by about 0.3 e at most, in perchlorates, where our DFT code's match a calculation with all the electrons."}, "notes": ["Sites are numbered by element in the order of the structure's list, and are given only where an element's atoms differ by 0.05 e or more.", "A Bader charge is not an oxidation state: in a salt it's usually smaller, and in an alloy it also counts how the atoms share the space.", "Our own script averages the atoms' charges, and gives any maximum of the density on a bond between two like atoms of a non-metal or metalloid to those atoms.", "Electrons between the atoms, as in an electride, count as an atom's unless the density has a maximum there."], "values": {"mean_charges_e": {"Zr": 1.24, "Cu": -1.85, "Al": -0.21}, "charges_of_unlike_sites_e": {"Al1": -0.58, "Al2": -0.3, "Al3": 0.25}, "mean_basin_volumes_Å3": {"Zr": 16.1, "Cu": 21.3, "Al": 16.9}}, "structure": {"cell": {"a": 9.921, "b": 4.257, "c": 6.51, "beta": 130.72}, "sites": [["Zr", "2a", 0, 0, 0], ["Zr", "2a", 0.0655, 0, 0.5602], ["Cu", "2a", 0.3626, 0, 0.5574], ["Al", "2a", 0.3678, 0, 0.1527], ["Al", "2a", 0.6805, 0, 0.9461], ["Al", "2a", 0.7078, 0, 0.4193]], "relaxed_in": "r²SCAN", "starting_structure": "a guess, made by putting other elements into another crystal's structure, and relaxing or resizing it with learned potentials"}, "ground_state": {"method": "r²SCAN", "program": "our DFT code", "energy_above_hull_meV_per_atom": 50, "magnetic_order": "none"}, "notes_on_the_results": {"notes": ["The remaining notes are on the crystal's structure and ground state.", "The crystal lies 50 meV per atom above another structure of this formula, one built by analogy with a form of Hf₂CuAl₃, in space group R-3m."]}, "run_times": {"this_property": ["Our DFT code, r²SCAN single point with Bader charges (6 atoms, 900 k-points): 62 s on 4 vCPUs (Intel Xeon)."]}}